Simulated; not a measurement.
{"formula": "Ti10Sb6P", "space_group": "P-31m", "property": "Bader charges", "method": {"name": "r²SCAN, with Bader's analysis of the density", "program": "our DFT code", "known_error": "In our tests on over 100 crystals, our DFT code's and VASP's mean charges of an element differed by 0.01 e in the median, and by about 0.3 e at most, in perchlorates, where our DFT code's match a calculation with all the electrons."}, "notes": ["Sites are numbered by element in the order of the structure's list, and are given only where an element's atoms differ by 0.05 e or more.", "A Bader charge is not an oxidation state: in a salt it's usually smaller, and in an alloy it also counts how the atoms share the space.", "Our own script averages the atoms' charges, and gives any maximum of the density on a bond between two like atoms of a non-metal or metalloid to those atoms.", "Electrons between the atoms, as in an electride, count as an atom's unless the density has a maximum there.", "The values leave out spin–orbit coupling."], "values": {"mean_charges_e": {"Ti": 1.11, "Sb": -1.56, "P": -1.74}, "charges_of_unlike_sites_e": {"Ti1": 1.0, "Ti2": 0.99, "Ti3": 1.19}, "mean_basin_volumes_Å3": {"Ti": 12.0, "Sb": 27.7, "P": 21.5}}, "structure": {"cell": {"a": 8.062, "c": 5.465}, "sites": [["Ti", "2c", "1/3", "2/3", 0], ["Ti", "2d", "1/3", "2/3", 0.5], ["Ti", "6k", 0.2496, 0, 0.2573], ["Sb", "6k", 0.392, 0, 0.7476], ["P", "1a", 0, 0, 0]], "relaxed_in": "r²SCAN", "starting_structure": "a guess, made by putting other elements into another crystal's structure, and relaxing or resizing it with learned potentials"}, "ground_state": {"method": "r²SCAN", "program": "our DFT code", "energy_above_hull_meV_per_atom": 0, "magnetic_order": "none"}, "run_times": {"this_property": ["Our DFT code, r²SCAN single point with Bader charges (17 atoms, 324 k-points): 17 s on 16 vCPUs (AMD EPYC)."]}}